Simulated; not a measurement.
{"material": "SnP", "structure_type": "space group I4mm", "space_group": "I4mm (107)", "method": "Plane-wave PAW DFT, on a perfect, fully ordered crystal. r²SCAN, PBEsol and RPBE each relaxed it at 0 K within its space group, and searched its primitive cell for a lower electronic or magnetic state. Each keeps its own lattice. The main method is r²SCAN, whose lattice and moments any further method takes, with no such search. Spin–orbit coupling is left out unless it's named. The values are thermal means at 295 K over the interpolated bands' Fermi surface, of both spins. ρλ is the resistivity times the mean free path if every state has the same path, and at equal specularity and reflection a lower one usually means that walls and grain boundaries cost less. Its mean is that of the mean conductivity. The ballistic conductance is per area of the named plane. Sheets are counted in the double-zone scheme where the space group sticks bands together. These values have no lab check of their own.", "conventional_cell_by_method": {"r²SCAN": {"a_A": 3.8349, "c_A": 6.0861}, "PBEsol": {"a_A": 3.8212, "c_A": 5.9336}, "RPBE": {"a_A": 3.8905, "c_A": 6.2054}}, "primitive_cell_in_r²SCAN": {"vectors_A": [[-1.9175, 1.9175, 3.043], [1.9175, -1.9175, 3.043], [1.9175, 1.9175, -3.043]], "fractional_sites": [["Sn", 0.9998, 0.9998, 0.0], ["P", 0.4284, 0.4284, 0.0]]}, "by_method": {"r²SCAN": {"rho_lambda_1e-16_ohm_m2": {"along a": 8.97, "along c": 70.2, "mean": 12.6}, "ballistic_conductance_1e15_S_m2": {"(001)": 0.22, "(100)": 0.775, "(110)": 0.672, "(101)": 0.66, "(111)": 0.627, "mean over all planes": 0.593}, "area_of_both_spins_per_A2": 24.2, "mean_speed_1e5_m_s": 14.1, "states_per_eV_and_atom": 0.245}, "PBEsol": {"rho_lambda_1e-16_ohm_m2": {"along a": 8.9, "along c": 42.5, "mean": 12.1}, "ballistic_conductance_1e15_S_m2": {"(001)": 0.287, "(100)": 0.793, "(110)": 0.685, "(101)": 0.682, "(111)": 0.648, "mean over all planes": 0.621}, "area_of_both_spins_per_A2": 25.3, "mean_speed_1e5_m_s": 13.8, "states_per_eV_and_atom": 0.254}, "RPBE": {"rho_lambda_1e-16_ohm_m2": {"along a": 9.15, "along c": 81.6, "mean": 13.0}, "ballistic_conductance_1e15_S_m2": {"(001)": 0.204, "(100)": 0.759, "(110)": 0.655, "(101)": 0.646, "(111)": 0.611, "mean over all planes": 0.577}, "area_of_both_spins_per_A2": 23.5, "mean_speed_1e5_m_s": 13.0, "states_per_eV_and_atom": 0.274}, "r²SCAN with spin–orbit coupling": {"rho_lambda_1e-16_ohm_m2": {"along a": 8.98, "along c": 70.4, "mean": 12.7}, "ballistic_conductance_1e15_S_m2": {"(001)": 0.219, "(100)": 0.775, "(110)": 0.671, "(101)": 0.66, "(111)": 0.626, "mean over all planes": 0.593}, "area_of_both_spins_per_A2": 24.2, "mean_speed_1e5_m_s": 14.1, "states_per_eV_and_atom": 0.245}, "LAK": {"rho_lambda_1e-16_ohm_m2": {"along a": 8.99, "along c": 80.4, "mean": 12.8}, "ballistic_conductance_1e15_S_m2": {"(001)": 0.202, "(100)": 0.769, "(110)": 0.67, "(101)": 0.654, "(111)": 0.624, "mean over all planes": 0.587}, "area_of_both_spins_per_A2": 23.9, "mean_speed_1e5_m_s": 14.3, "states_per_eV_and_atom": 0.238}, "TASK": {"rho_lambda_1e-16_ohm_m2": {"along a": 9.03, "along c": 75.5, "mean": 12.8}, "ballistic_conductance_1e15_S_m2": {"(001)": 0.207, "(100)": 0.768, "(110)": 0.668, "(101)": 0.654, "(111)": 0.622, "mean over all planes": 0.587}, "area_of_both_spins_per_A2": 23.9, "mean_speed_1e5_m_s": 15.1, "states_per_eV_and_atom": 0.226}, "HSE06": {"rho_lambda_1e-16_ohm_m2": {"along a": 8.95, "along c": 72.7, "mean": 12.6}, "ballistic_conductance_1e15_S_m2": {"(001)": 0.216, "(100)": 0.776, "(110)": 0.674, "(101)": 0.66, "(111)": 0.628, "mean over all planes": 0.593}, "area_of_both_spins_per_A2": 24.2, "mean_speed_1e5_m_s": 15.4, "states_per_eV_and_atom": 0.225}}, "mean_rho_lambda": {"range_across_methods_as_percent_of_their_mean": 7.2, "over_copper's_in_the_same_functional": {"r²SCAN": 1.92, "PBEsol": 1.85, "RPBE": 1.88, "r²SCAN with spin–orbit coupling": 1.92, "LAK": 1.94, "TASK": 1.94, "HSE06": 1.92}}, "sheets_in_r²SCAN_at_0_K_with_at_least_1_percent_of_the_area": [{"copies": 1, "form": "open", "percent_of_the_area": 63.0, "mean_speed_1e5_m_s": 15.1}, {"copies": 1, "form": "open", "percent_of_the_area": 37.0, "mean_speed_1e5_m_s": 12.4}], "percent_of_the_projected_states_within_0.1_eV_of_the_Fermi_level_in_r²SCAN": {"Sn s": 24, "Sn p": 33, "Sn d": 1, "P s": 6, "P p": 34, "P d": 2}, "run_times": ["r²SCAN relaxation of the crystal, with a search for lower electronic states, in the DFT code (2 atoms): 264 s on 32 vCPUs (AMD EPYC 9755).", "PBEsol relaxation of the crystal, with a search for lower electronic states, in the DFT code (2 atoms): 148 s on 32 vCPUs (Intel Xeon).", "RPBE relaxation of the crystal, with a search for lower electronic states, in the DFT code (2 atoms): 66 s on 32 vCPUs (AMD EPYC).", "r²SCAN Fermi surface, in the DFT code (2 atoms): 13 s on 16 vCPUs (AMD EPYC).", "PBEsol Fermi surface, in the DFT code (2 atoms): 9 s on 16 vCPUs (AMD EPYC).", "RPBE Fermi surface, in the DFT code (2 atoms): 9 s on 16 vCPUs (Intel Xeon).", "r²SCAN with spin–orbit coupling Fermi surface, in the DFT code (2 atoms): 31 s on 16 vCPUs (Intel Xeon).", "LAK Fermi surface, in the DFT code (2 atoms): 13 s on 16 vCPUs (Intel Xeon).", "TASK Fermi surface, in the DFT code (2 atoms): 15 s on 16 vCPUs (Intel Xeon).", "HSE06 Fermi surface, in the DFT code (2 atoms): 18 s on 16 vCPUs (Intel Xeon)."]}